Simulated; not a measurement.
{"property": "ideal tensile strength", "host": "SnO2", "host_structure": "rutile-type", "load": "tension along [1 1 0]", "series": ["Ideal strengths of rutile-type SnO2", "The ideal strength of rutile-type crystals in tension along [1 1 0]"], "definition": "The crystal is stretched along [1 1 0], which is z, with its atoms and the other five stresses relaxed. The x axis is along [0 0 1]. The ideal strength is the first peak of the true stress against the engineering strain, along a path that keeps the cell's periodicity and the symmetry that the load leaves. It is an upper bound for a crystal with no defects, and real ones usually fail far below it.", "method": "r²SCAN, PBEsol and RPBE each relaxed the crystal and followed its own path, in VASP 6.6.1 (a patched build), in a cell of 6 atoms with 432 k-points and Gaussian smearing of 0.07 eV. All values are from plane waves to 600 eV and the PAW datasets Sn_d_GW and O_GW_new. Stresses were corrected for the basis's Pulay stress. An optimiser of ours relaxed whatever the load's symmetry leaves free, until what was left should change the stress by about 1% or 0.02 GPa, though a point, even the peak, can be some 6% high where the crystal is about to give way. The highest point was then nudged, within that symmetry, and relaxed again more tightly. A fall of under 2% or 0.03 GPa isn't counted as a peak. The peak is the highest calculated point, so its strain can be off by half a step, and its stress can be about 2% low. HSE06 is a single point at r²SCAN's peak, on 54 k-points. Its stress is the slope of its energy along that path, with r²SCAN's change to the finer mesh added, so it only estimates its own peak. The runs had no spin. r²SCAN's path was tested near its highest stress, and further back if it was unstable there. The test took the phonons by finite displacements (Phonopy), at the 4 wavevectors of a supercell of 24 atoms with 32 k-points, and long waves in every direction from the elastic constants under that stress. It misses instabilities at other wavevectors, and any that has healed by that strain. Wavevectors are in the conventional cell's reciprocal vectors. A long wave's stiffness isn't given where a phonon at Γ is imaginary. Gaps are those on the k-mesh. There is no spin–orbit coupling, zero-point motion or temperature.", "known_errors": "On the cases calculated so far, the main method missed its check against published measurements, most of them taken from abstracts or at second hand: the limit in tension should be at least the strength of the best whiskers, nanowires and sheets, and was 2.4 times that at the median of 31 axes. But it was over 10% below in 5, mostly fcc metals along [1 1 0], whose measurements are themselves doubtful. Over all, the order was right in 84% of the pairs whose measurements differ by over 30%. In a sample of cases, a finer k-mesh with less smearing moved most peaks by under 1%, but several metals' by up to 7%. Where a curve pauses, the mesh can also decide whether that pause counts as the first peak, and so change the value severalfold. Single points in a second code, our DFT code, on the same structures gave most peak stresses within 2%, and all over 1 GPa within 6%. Where PBEsol's peak was estimated in the same way as HSE06's, as a test, it missed that functional's own by 1% at the median, but by over 10% in a few cases.", "peak_stress_GPa": {"r2SCAN": 26.6, "PBEsol": 24.2, "RPBE": 17.8, "HSE06": 26.1}, "agreement": "The methods span 8.8 GPa, or 37% of their mean size.", "strain_at_the_peak_percent": {"r2SCAN": 15.0, "PBEsol": 15.0, "RPBE": 13.6}, "how_the_path_ends": {"r2SCAN, PBEsol and RPBE": "The stress passes through a smooth peak."}, "earlier_instability": "In r²SCAN the path becomes unstable at about 8.5% strain and 21.9 GPa, which is 82% of its highest stress, by a soft phonon at q = (0, 0, 0.5). Beyond that the crystal would leave this path. It may fail there, or turn into a less symmetric form that carries more, which wasn't followed.", "peak_stress_over_modulus_under_this_load_r2SCAN": 0.074, "unstrained_crystal": {"space_group": "P4_2/mnm (136)", "conventional_cell_to_which_the_indices_refer": {"r2SCAN": {"a_ang": 4.762, "c_ang": 3.203}, "PBEsol": {"a_ang": 4.769, "c_ang": 3.211}, "RPBE": {"a_ang": 4.876, "c_ang": 3.251}}, "modulus_under_this_load_from_the_elastic_constants_r2SCAN_GPa": 360, "the_same_from_a_parabola_through_the_path's_first_three_points_r2SCAN_GPa": 365, "structure_r2SCAN": {"cell_ang": [[0.0, 3.367, 3.367], [0.0, -3.367, 3.367], [3.203, 0.0, 0.0]], "atoms_ang": ["Sn 0.000 0.000 0.000", "Sn 1.601 0.000 3.367", "O 0.000 0.000 2.060", "O 0.000 0.000 4.674", "O 1.601 -2.060 3.367", "O 1.601 2.060 3.367"]}}, "path_r2SCAN": {"columns": ["strain_percent", "stress_GPa", "energy_meV_per_atom", "volume_change_percent", "strain_along_x_percent", "strain_along_y_percent", "the_Sn–O_bond_that_stretches_most_ang", "gap_eV"], "rows": ["0.0 | -0.02 | 0.0 | 0.0 | 0.0 | 0.0 | 2.06 | 1.73", "1.0 | 3.5 | 1.3 | 0.7 | -0.4 | 0.1 | 2.08 | 1.68", "2.5 | 8.28 | 7.9 | 1.9 | -0.9 | 0.3 | 2.112 | 1.59", "5.0 | 15.1 | 30.0 | 3.9 | -1.6 | 0.6 | 2.17 | 1.47", "7.5 | 20.4 | 63.4 | 6.0 | -2.2 | 0.9 | 2.233 | 1.36", "10.0 | 23.9 | 104.9 | 8.3 | -2.7 | 1.3 | 2.306 | 1.28", "12.5 | 25.9 | 151.5 | 10.8 | -3.2 | 1.7 | 2.384 | 1.22", "15.0 | 26.6 | 200.7 | 13.3 | -3.5 | 2.1 | 2.467 | 1.18", "17.5 | 26.1 | 250.2 | 16.0 | -3.8 | 2.6 | 2.556 | 1.14", "20.0 | 25.1 | 298.2 | 18.6 | -4.0 | 3.0 | 2.644 | 1.11"]}, "tests_of_stability_r2SCAN": {"columns": ["strain_percent", "lowest_phonon", "stiffness_of_the_softest_long_wave_GPa"], "rows": ["7.5 | 1.91 THz at q = (0.5, 0.5, 0) | 32.7", "10.0 | 2.66i THz at q = (0, 0, 0.5) | 31.1", "12.5 | 3.96i THz at q = (0, 0, 0.5) | –"]}, "path_PBEsol_strain_percent_and_stress_GPa": "0.0 -0.04; 1.0 3.17; 2.5 7.57; 5.0 13.9; 7.5 18.6; 10.0 21.8; 12.5 23.6; 15.0 24.2; 17.5 23.6; 20.0 22.5", "path_RPBE_strain_percent_and_stress_GPa": "0.0 0.01; 1.0 2.68; 2.5 6.28; 5.0 11.2; 7.5 14.6; 10.0 16.7; 12.5 17.6; 13.6 17.8; 15.0 17.5; 17.5 16.9", "at_the_highest_stress_r2SCAN": {"space_group": "Cmmm (65)", "stresses_xx_yy_zz_yz_xz_xy_GPa_tension_positive": [-0.05, -0.03, 26.6, 0.0, 0.0, 0.0], "bonds_in_the_cell_with_their_lengths_unstrained_and_here_ang": ["2 Sn–O: 2.06 to 2.47", "2 Sn–O: 2.06 to 2.13", "4 Sn–O: 2.07 to 2.09", "4 Sn–O: 2.07 to 2.02"], "structure": {"cell_ang": [[0.0, 3.438, 3.872], [0.0, -3.438, 3.872], [3.089, 0.0, 0.0]], "atoms_ang": ["Sn 0.000 0.000 0.000", "Sn 1.545 0.000 3.872", "O 0.000 0.000 2.467", "O 0.000 0.000 5.278", "O 1.545 -2.133 3.872", "O 1.545 2.133 3.872"]}}, "gaps_there_on_HSE06's_mesh_eV": {"HSE06": 2.22, "r2SCAN": 1.18}, "run_times": ["r²SCAN relaxation of the crystal, in VASP (6 atoms): 297 s on 16 vCPUs (AMD EPYC).", "r²SCAN relaxations along the path, in VASP (6 atoms): 742 s on 16 vCPUs (Intel Xeon).", "HSE06 single point at the peak, in VASP (6 atoms): 759 s on 32 vCPUs (AMD EPYC).", "r²SCAN single point at the peak, in VASP (6 atoms): 28 s on 16 vCPUs (AMD EPYC).", "r²SCAN phonons and stiffness of the unstrained crystal, in VASP (24 atoms): 916 s on 32 vCPUs (AMD EPYC).", "r²SCAN phonons and stiffness of the strained crystal, in VASP, 3 runs (24 atoms): 996 to 1,694 s each on 32 vCPUs (AMD EPYC, Intel Xeon).", "PBEsol relaxation of the crystal, in VASP (6 atoms): 64 s on 16 vCPUs (AMD EPYC).", "PBEsol relaxations along the path, in VASP (6 atoms): 313 s on 16 vCPUs (AMD EPYC).", "RPBE relaxation of the crystal, in VASP (6 atoms): 69 s on 16 vCPUs (AMD EPYC).", "RPBE relaxations along the path, in VASP (6 atoms): 282 s on 16 vCPUs (Intel Xeon)."]}